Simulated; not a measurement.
{"formula": "MgPdGa", "space_group": "Pnma", "property": "orbital make-up of the electronic states", "method": {"name": "r²SCAN, with Löwdin's projections of the states", "program": "our DFT code", "known_error": "In our tests on 61 crystals, our DFT code and VASP agreed within 0.05 eV on a centre and 1 point on a share nine times in ten, but another choice of orbitals often changes a share by 10 to 60% of itself, and typically moves a centre by 0.1 eV, or by 0.3 for an early metal's d and 0.7 for a metal's p."}, "notes": ["Our DFT code projects the states on free atoms' orbitals, made orthogonal by Löwdin's method, and our own script averages over energy, so counts and shares are approximate.", "A shell's centre is the mean energy of the middle 80% of its filled states, over all its element's atoms, and its marks are the means around their 10% and 90% points. Its count includes its share of the bonds, so a formally empty shell has one too.", "Energies are from the Fermi level, and states are counted down to −12 eV, or −17 for Ga 4s and Ga 4p. A shell may have gaps between its marks, so its centre is a mean and needn't be a level. Weight in a distant band can pull a mark far out, and the centre too.", "Densities of states are of both spins, and are converged to about 5%, except beside narrow peaks and in dips. Those at the Fermi level are averaged over about 0.1 eV, so beside a steep edge they take in its tail.", "The rest of the states lies in shells that aren't named, such as most elements' outer s, or in no orbital, as between the atoms. Most metals' empty p shells aren't projected on, so their neighbours' counts and shares take in part of that weight."], "structure": {"cell": {"a": 5.84, "b": 4.175, "c": 8.09}, "sites": [["Mg", "4c", 0.0563, 0.25, 0.1553], ["Pd", "4c", 0.2633, 0.25, 0.833], ["Ga", "4c", 0.1488, 0.25, 0.5267]], "relaxed_in": "r²SCAN", "starting_structure": "a guess, made by putting other elements into another crystal's structure, and relaxing or resizing it with learned potentials"}, "values": {"filled_shells": {"Pd 4d": {"electrons_per_atom": 9.4, "centre_eV": -3.55, "lower_mark_eV": -4.8, "upper_mark_eV": -2.3}, "Ga 4s": {"electrons_per_atom": 1.3, "centre_eV": -6.67, "lower_mark_eV": -9.2, "upper_mark_eV": -1.5}, "Ga 4p": {"electrons_per_atom": 2.6, "centre_eV": -3.25, "lower_mark_eV": -6.8, "upper_mark_eV": -0.5}}, "states_at_the_fermi_level_per_eV_per_atom": 0.29, "mean_states_per_eV_per_atom_in_ranges_from_the_fermi_level": {"−1.5 to 0 eV": 0.35, "−0.3 to 0 eV": 0.33, "0 to 0.3 eV": 0.26, "0 to 1.5 eV": 0.26}, "shares_at_the_fermi_level_percent": {"Ga 4p": 51, "Pd 4d": 17, "Ga 4s": 7, "the rest": 24}, "states_at_the_fermi_level_per_eV_per_atom_of_its_element": {"Pd 4d": 0.15, "Ga 4s": 0.064, "Ga 4p": 0.44}}, "ground_state": {"method": "r²SCAN", "program": "our DFT code", "energy_above_hull_meV_per_atom": 0, "magnetic_order": "none"}, "notes_on_the_results": {"notes": ["Within 1.5 eV of the Fermi level the density of states, per eV and atom and averaged over about 0.1 eV, is highest (0.43) at −0.85 eV. Within 1.5 eV of the Fermi level it is lowest (0.24) at +0.30 eV."]}, "run_times": {"this_property": ["Our DFT code, r²SCAN single point with density of states (12 atoms, 270 k-points, 1,408-point k-mesh for the density of states): 25 s on 16 vCPUs (AMD EPYC)."]}}